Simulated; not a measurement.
{"property": "how strain changes a point defect's energies", "host": "silicon", "formula": "Si", "defect": "Sb on a site of Si", "symbol": "Sb_Si", "method": "Plane-wave PAW DFT, in a supercell of 256 sites with one k-point away from Γ, Gaussian smearing of 0.01 eV and no symmetry, at 0 K and without vibrations, dispersion or spin–orbit coupling. Each charge starts from its own lowest site, structure and spin, which a search of many sites, rebonded shapes and random moves had found in r²SCAN and HSE06, without strain and with an older build. HSE06 relaxed the atoms to 0.005 eV/Å without strain, and to 0.01 at each strain of the series. DD-r²SCAN and r²SCAN each moved the atoms again, without strain. Each method has its own lattice and elastic constants, and its cutoff's middle is 390 eV in HSE06, 450 eV in DD-r²SCAN and 450 eV in r²SCAN. DD-r²SCAN is a dielectric-dependent global hybrid on r²SCAN, whose 8.5% of exact exchange is the inverse of r²SCAN's optical permittivity. G₀W₀ gives only the slope of the host's gap, on r²SCAN's orbitals and lattice and among 6×6×6 k-points, and warned that its gap or screening isn't converged. Each relaxed cell was searched for lower electronic states. A strained one starts from the unstrained structure and magnetic order, so another form may come lower under strain. Dipoles come from the stress less the perfect supercell's, averaged over the defect's own symmetry. Charged formation energies have Kumagai and Oba's correction, with r²SCAN's static permittivity and its slope in the strain. Their dipoles take the band edge's own slope, in place of the program's estimated offset.", "known_error": "Against measurements, and as a share of their mean size, HSE06 missed the volumes of 12 dopants in Si, Ge, GaAs and diamond by 20% on average, the pressure shifts of 16 levels in Si, Ge, GaAs and InP by 19%, and the traceless dipoles of 6 defects in Si and diamond by 26%, with every clear sign right. Most of those levels' shifts are largely the band's own. No other host was checked, and so no oxide or nitride.", "definitions": "Strain and stress are positive in tension. The conventional cell's a lies along x and its b in the plane of x and y, and tensors are listed as xx, yy, zz, yz, xz and xy. The elastic dipole is minus the formation energy's slope in the strain, with the atoms' chemical potentials fixed. The relaxation volume is that energy's slope in the pressure, where 1 Å³ is 6.24 meV/GPa. It's the crystal's change of volume at a fixed number of sites. An atom's listed neighbours are only its nearest, and may leave out bonds that are over about a tenth longer. A charged defect's values depend on where its electrons go, and have the Fermi level tied to the valence band's top unless they name the conduction band. Where a strain splits either edge, dipoles and slopes take its mean, while the series takes the highest valence state and the lowest conduction one. Under biaxial strain the crystal is a film on the named plane with a free face, and under uniaxial stress a bar along the named direction with free sides, both by linear elasticity.", "notes": [], "host_crystal": {"space_group": "Fd-3m", "a_b_c_Å": {"HSE06": [5.439, 5.439, 5.439], "DD-r²SCAN": [5.438, 5.438, 5.438], "r²SCAN": [5.444, 5.444, 5.444]}, "volume_per_atom_Å3": {"HSE06": 20.11, "DD-r²SCAN": 20.1, "r²SCAN": 20.17}, "bulk_modulus_GPa": {"HSE06": 98, "DD-r²SCAN": 99, "r²SCAN": 97}, "elastic_constants_in_HSE06_GPa": {"C11": 169, "C12": 63, "C44": 81}, "band_gap_eV": {"HSE06": 1.14, "DD-r²SCAN": 1.13, "r²SCAN": 0.77}, "gap_under_pressure_meV_per_GPa": {"HSE06": -17.8, "DD-r²SCAN": -17.0, "r²SCAN": -17.7, "G₀W₀": -15.4}, "dipole_to_add_per_unit_charge_for_the_conduction_band_in_HSE06_eV": [-1.7, -1.7, -1.7, 0.0, 0.0, 0.0]}, "states": [{"charge": 1, "net_spin_μB": 0, "structure_in_HSE06": {"point_group_within_0.04_Å": "-43m", "in_words": "One Sb has 4 Si at 2.55 Å, and lies on a site of Si, which in the perfect crystal has 4 neighbours at a mean 2.35 Å.", "nearest_atoms_Å": ["Sb 0.00 0.00 0.00", "Si 1.48 1.48 1.47", "Si 1.48 -1.47 -1.48", "Si -1.47 1.48 -1.48", "Si -1.48 -1.48 1.48"]}, "Bader_charges_and_volumes_in_HSE06": "Sb -0.46 e and 30.6 Å³", "elastic_dipole_eV": {"HSE06": [7.1, 7.1, 7.1, 0.0, 0.0, 0.0], "DD-r²SCAN": [7.3, 7.3, 7.3, 0.0, 0.0, 0.0], "r²SCAN": [7.3, 7.3, 7.3, 0.0, 0.0, 0.0]}, "relaxation_volume_Å3": {"HSE06": 11.7, "DD-r²SCAN": 11.8, "r²SCAN": 12.0}, "relaxation_volume_with_the_Fermi_level_at_the_conduction_band_Å3": {"HSE06": 8.8, "DD-r²SCAN": 9.1, "r²SCAN": 9.2}, "slopes_of_the_formation_energy": {"meV_per_%_of_biaxial_strain": {"(0 0 1)": {"HSE06": -90, "DD-r²SCAN": -92, "r²SCAN": -92}}, "meV_per_%_of_strain_under_uniaxial_stress": {"[1 1 0]": {"HSE06": -42, "DD-r²SCAN": -43, "r²SCAN": -43}}}}], "agreement_of_the_methods": "Each of the defect's volumes and slopes has 3 methods. Of the 4 that aren't close to zero, they agree on every sign, and their range is a median 3% of the largest size.", "series_in_HSE06": {"hydrostatic_pressure": {"volume_change_%": [-1.5, 0.0, 1.5], "pressure_GPa": [1.52, 0.0, -1.42], "band_gap_eV": [1.109, 1.136, 1.162], "charge_+1": {"change_in_formation_energy_meV": [109, 0, -105], "the_same_at_the_conduction_band_meV": [82, 0, -79], "mean_distance_from_Sb_to_its_4_nearest_Si_Å": [2.543, 2.554, 2.567]}}, "biaxial_strain_on_(0 0 1)": {"strain_%": [-2.0, -1.0, 0.0, 1.0, 2.0], "stress_GPa": [-3.92, -1.9, 0.0, 1.8, 3.49], "volume_change_per_unit_strain": 1.26, "band_gap_eV": [0.89, 1.015, 1.136, 0.965, 0.799], "rise_of_the_valence_top_beyond_its_mean_slope_meV": [97, 46, 0, 86, 169], "what_spin–orbit_coupling_would_add_to_that_rise_meV": [0, 0, 0, -14, -16], "charge_+1": {"change_in_formation_energy_meV": [277, 136, 0, -4, -10], "the_same_at_the_conduction_band_meV": [31, 15, 0, -175, -347], "mean_distance_from_Sb_to_its_4_nearest_Si_Å": [2.535, 2.545, 2.554, 2.564, 2.574]}}, "uniaxial_stress_along_[1 1 0]": {"strain_%": [-1.0, 0.0, 1.0], "stress_GPa": [-1.76, 0.0, 1.7], "volume_change_per_unit_strain": 0.59, "band_gap_eV": [1.027, 1.136, 1.048], "rise_of_the_valence_top_beyond_its_mean_slope_meV": [74, 0, 40], "what_spin–orbit_coupling_would_add_to_that_rise_meV": [-13, 0, -5], "charge_+1": {"change_in_formation_energy_meV": [116, 0, -3], "the_same_at_the_conduction_band_meV": [7, 0, -91], "mean_distance_from_Sb_to_its_4_nearest_Si_Å": [2.55, 2.554, 2.559]}}}, "run_times": ["HSE06 relaxation and search for lower states of the perfect supercell, in the DFT code (256 atoms): 30 s on one H200.", "HSE06 relaxation and search for lower states, in the DFT code (256 atoms): 36 s on one H200.", "HSE06 relaxations and searches for lower states under strain of the perfect supercell, in the DFT code, 2 runs (256 atoms): 59 to 105 s each on one H100.", "HSE06 relaxations and searches for lower states under strain of the perfect supercell, in the DFT code (256 atoms): 61 s on one H200.", "HSE06 relaxations and searches for lower states under strain, in the DFT code (256 atoms): 215 s on one H200.", "DD-r²SCAN relaxation and search for lower states of the perfect supercell, in the DFT code (256 atoms): 47 s on one H200.", "DD-r²SCAN relaxation and search for lower states, in the DFT code (256 atoms): 55 s on one H200.", "r²SCAN relaxation and search for lower states of the perfect supercell, in the DFT code (256 atoms): 158 s on 16 vCPUs (AMD EPYC).", "r²SCAN relaxation and search for lower states, in the DFT code (256 atoms): 102 s on 16 vCPUs (AMD EPYC)."]}